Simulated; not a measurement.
{"series": "Thermal ALD on RhAl(110) with Al(CH3)3", "what_changes": "the metal's precursor", "about": "These values are gathered from the members' own records, and the series may have further members that aren't given here. A pair of members is compared in the methods that have both. The methods disagree on it if two put it in opposite orders, each by more than any stated margin, and it's otherwise too close to tell if one is within that margin. Signs are counted likewise. A percentage is null where the mean size is within the margin. Agreement between methods doesn't show that they're right.", "quantities": [{"quantity": "the lowest temperature at which the precursor by itself goes on depositing its metal, or a carbide, nitride, oxide or phosphide of it, in K", "methods_and_checks": ["Our own mean-field simulations of thermal ALD on one face of the film, every 25 °C from 50 to 650 °C, with rate constants from plane-wave DFT: rev-vdW-DF2's structures and vibrations, and each functional's single points. Doses are 10 Pa of the precursor for 2 s and 100 Pa of each co-reactant for 10 s. optB88-vdW is close kin to rev-vdW-DF2, and RPBE has no dispersion, which can give a molecule a false barrier to landing. The model has only the film's own surface and buries free carbon only where a quantity says so, so it can miss the decomposition that ends a real window. It assumes that by-products never return, so that an uphill cycle can run, that a dose of Si or B limits itself, and that just one layer of a compound film can react in a cycle, and mixes freely. It also assumes that H and a co-reactant's own species don't crowd the precursor's, though in DFT's layers they do. Many windows rest on that, so a note gives rev-vdW-DF2's value with shared crowding where it differs. Each cycle has its own list of steps, whose choice can change a carbon-bearing precursor's growth hundreds of times, and decide whether there is any. A full layer can jam, since a step's products need their whole size in it, which can give a false lack of growth. Growth can be very sensitive to those sizes: making one residue 7% smaller cut one cycle's a hundredfold, and giving fragments that differ only in H their own sizes, in place of one, moved some onsets by over 200 K, in several functionals alike. Growth counts as the film's where it's near its composition, the precursor doesn't go on depositing with its residues, and no one foreign solid stays favoured, with over one atom a nm² of its foreign elements on the face, through all the doses (in unlimited growth, the precursor's) of the last cycle, or of most of the last ones where they swing. One usually is after some dose, so a real film may be impure. Growth doesn't count as self-limited where a longer dose of the precursor, or of a co-reactant with Al or Zn, was found to raise the deposit steeply, to several layers. All four functionals put every checked deposition from a halide, a carbonyl or RuO4 too far uphill, by about half of its enthalpy's mean size, so a lack of growth, or etching, may be false even where they agree. This model missed our pass mark against published processes (70% of each outcome right, and temperatures within 50 K, better than guessing their median and 75% in order). So did an earlier version, whose cases guided its changes. It ran at its own doses, on flat faces, and is fitted to no case, but wasn't built blind to any. Growth counted, self-limited or not, at any temperature that the paper tried, unless one foreign solid stayed favoured. The figures are rev-vdW-DF2's. Its new cases are too few for a pass. Of 6 processes that grew the metal, it grew it in 3, but all of those are just old cases with one more dose. In 6 that grew an oxide or a nitride, it grew no metal, but nothing else either. For 7 precursors, its temperatures of decomposition were a mean 219 K from the published ones (42% of the absolute temperature; +162 K with its sign), or 120 K (23%; +40 K) if their carbon can become graphite, against 85 K for guessing their median. Many of the published ones are only upper bounds, and one is disputed. On the old cases, which are no test of the changes, it grew the metal in 19 of the 24 that did (RPBE in 4, and rev-vdW-DF2 in 2 if every adsorbate crowds every other), and wrongly in 3 of the 11 that didn't. It was off by 78 K (16%; +58 K) in 18 lowest reported temperatures of growth, against 47 K for guessing, and by 267 K (50%; +255 K) in 8 of decomposition, or 126 K (24%; +37 K) with graphite, against 86 K. Temperatures outside 50 to 650 °C count as those ends, and without graphite 9 of the 15 precursors didn't decompose below 650 °C. Most of the processes that grew the metal burn the ligands of Ru, Rh or Ir, and none confirms the model's growth from a chloride, or of a silicide or an aluminide. The model also missed our pass mark on published processes for Co, Cu, Ni, Pt, W and four nitrides, with no silicide or aluminide among them. They were listed beforehand, but the model was then changed after runs on closely related cycles, and a few weren't calculated. In rev-vdW-DF2 it grew the metal in 13 of 15 that did (7 if every adsorbate crowds every other, and 4 in RPBE), though two of those were only a Cu precursor's own decomposition. The count stayed at 13 until more of nitrogen's steps were added, which made it 14, but that came after these results had been seen, so the gain is no test. It grew the metal in just 2 of 12 more that had been set aside as poorer tests. It grew a conducting nitride in 2 of 10 that did, and only from 450 °C. Of 28 that gave an oxide, another nitride or nothing, it wrongly grew the conductor in 11 (4 with that crowding), and nothing in 14. With O₂ or O₃ as the only co-reactant, all 12 processes of Co, Cu, Ni and W really gave oxides, but it gave the metal in 7. It was off by a mean 122 K (23% of the absolute temperature; +89 K with its sign) in 11 lowest reported temperatures of growth, most of all on the nitrides, against 79 K for guessing their median. In 11 temperatures of decomposition, many only bounds and none on Cu or Ni, it was off by 264 K (51%; +264 K), or 135 K (26%; +84 K) with graphite, against 66 K. Those figures count as 650 °C the 2 that didn't grow below that, and the 7 that didn't decompose (1 with graphite)."], "members": [{"member": "Rh(C2H4)2Cp", "note": "No temperature can be given in rev-vdW-DF2, r²SCAN+rVV10, optB88-vdW and RPBE. The precursor's carbon has no sink in the model's main runs, so any that stays shuts the face, and limits the growth by assumption. A lack of deposition by the precursor alone, or a window's upper end, is therefore no sign that it's stable. In the other limit, if its carbon can also become graphite with no barrier, which may be too easy, the precursor alone first goes on depositing at 425 °C in rev-vdW-DF2. Only bare C atoms and chains become graphite, so any other fragments can jam the face, and delay that by over 100 K."}, {"member": "Rh(CH2CHCH2)(CO)2", "note": "No temperature can be given in rev-vdW-DF2, r²SCAN+rVV10, optB88-vdW and RPBE. With shared crowding, 623 K. The precursor's carbon has no sink in the model's main runs, so any that stays shuts the face, and limits the growth by assumption. A lack of deposition by the precursor alone, or a window's upper end, is therefore no sign that it's stable. In the other limit, if its carbon can also become graphite with no barrier, which may be too easy, the precursor alone first goes on depositing at 375 °C in rev-vdW-DF2. Only bare C atoms and chains become graphite, so any other fragments can jam the face, and delay that by over 100 K."}, {"member": "Rh(CH2CHCH2)3", "note": "No temperature can be given in rev-vdW-DF2, r²SCAN+rVV10, optB88-vdW and RPBE. The precursor's carbon has no sink in the model's main runs, so any that stays shuts the face, and limits the growth by assumption. A lack of deposition by the precursor alone, or a window's upper end, is therefore no sign that it's stable. In the other limit, if its carbon can also become graphite with no barrier, which may be too easy, the precursor alone first goes on depositing at 325 °C in rev-vdW-DF2. Only bare C atoms and chains become graphite, so any other fragments can jam the face, and delay that by over 100 K."}, {"member": "Rh(Me-amd)(CO)2", "note": "Any metal from the precursor by itself grows at this compound face's rates, though it would soon cover the face, so such growth may be false. As the precursor lands, a ligand already lets go of much of its hold on the metal, so its binding includes that, and its first barriers aren't those of the whole molecule. Whether a search finds such a form is partly chance, and can make similar precursors' binding differ by over 2 eV. The precursor's carbon has no sink in the model's main runs, so any that stays shuts the face, and limits the growth by assumption. A lack of deposition by the precursor alone, or a window's upper end, is therefore no sign that it's stable. In the other limit, if its carbon can also become graphite with no barrier, which may be too easy, the precursor alone first goes on depositing at 100 °C in rev-vdW-DF2. Only bare C atoms and chains become graphite, so any other fragments can jam the face, and delay that by over 100 K.", "rev-vdW-DF2": 373.0, "r²SCAN+rVV10": 373.0, "optB88-vdW": 348.0, "RPBE": 348.0}, {"member": "Rh(acac)(CO)2", "note": "No temperature can be given in rev-vdW-DF2, r²SCAN+rVV10, optB88-vdW and RPBE. The precursor's carbon has no sink in the model's main runs, so any that stays shuts the face, and limits the growth by assumption. A lack of deposition by the precursor alone, or a window's upper end, is therefore no sign that it's stable. In the other limit, if its carbon can also become graphite with no barrier, which may be too easy, the precursor alone still stops up to 650 °C in rev-vdW-DF2. Other residues, or fragments that don't reach bare C, can still shut the face, so that is no sign of stability either. Near or below the simulated amounts of O*, DFT's layers rebuild the face or react, so their saturation is unsure, and a real face may go on reacting."}, {"member": "Rh(acac)3", "note": "No temperature can be given in rev-vdW-DF2, r²SCAN+rVV10, optB88-vdW and RPBE. The precursor's carbon has no sink in the model's main runs, so any that stays shuts the face, and limits the growth by assumption. A lack of deposition by the precursor alone, or a window's upper end, is therefore no sign that it's stable. In the other limit, if its carbon can also become graphite with no barrier, which may be too easy, the precursor alone still stops up to 650 °C in rev-vdW-DF2. Other residues, or fragments that don't reach bare C, can still shut the face, so that is no sign of stability either."}, {"member": "RhCl3", "note": "Any metal from the precursor by itself grows at this compound face's rates, though it would soon cover the face, so such growth may be false. In rev-vdW-DF2, if it is as volatile as RhI3, RhCl3's dose is over 10,000 times its vapour pressure at 50 to 575 °C, so it would probably just condense there. The model doesn't let it, so any growth there may be false. Near or below the simulated amounts of Cl*, DFT's layers rebuild the face or react, so their saturation is unsure, and a real face may go on reacting.", "rev-vdW-DF2": 448.0, "r²SCAN+rVV10": 523.0, "optB88-vdW": 473.0, "RPBE": 398.0}, {"member": "RhCp(CO)2", "note": "No temperature can be given in rev-vdW-DF2, r²SCAN+rVV10, optB88-vdW and RPBE. The precursor's carbon has no sink in the model's main runs, so any that stays shuts the face, and limits the growth by assumption. A lack of deposition by the precursor alone, or a window's upper end, is therefore no sign that it's stable. In the other limit, if its carbon can also become graphite with no barrier, which may be too easy, the precursor alone first goes on depositing at 475 °C in rev-vdW-DF2. Only bare C atoms and chains become graphite, so any other fragments can jam the face, and delay that by over 100 K."}, {"member": "RhF6", "note": "None up to 923 K in rev-vdW-DF2, r²SCAN+rVV10, optB88-vdW and RPBE. AlF3 or RhF5 leaves as fast as its vapour pressure in the model allows at 375 °C in rev-vdW-DF2; 500 to 525 °C in r²SCAN+rVV10; 125 and 425 °C in optB88-vdW. That rate is an upper bound, and the pressure can be several powers of ten off, so any etching, onset or end of growth there is unsure. Near or below the simulated amounts of F*, DFT's layers rebuild the face or react, so their saturation is unsure, and a real face may go on reacting."}, {"member": "RhH(PF3)4", "note": "None up to 923 K in rev-vdW-DF2, optB88-vdW and RPBE. Any metal from the precursor by itself grows at this compound face's rates, though it would soon cover the face, so such growth may be false. AlF3 leaves as fast as its vapour pressure in the model allows at 375 °C in rev-vdW-DF2; 425 °C in optB88-vdW. That rate is an upper bound, and the pressure can be several powers of ten off, so any etching, onset or end of growth there is unsure.", "r²SCAN+rVV10": 473.0}, {"member": "[RhCl(CO)2]2", "note": "Any metal from the precursor by itself grows at this compound face's rates, though it would soon cover the face, so such growth may be false. The precursor's carbon has no sink in the model's main runs, so any that stays shuts the face, and limits the growth by assumption. A lack of deposition by the precursor alone, or a window's upper end, is therefore no sign that it's stable. In the other limit, if its carbon can also become graphite with no barrier, which may be too easy, the precursor alone first goes on depositing at 250 °C in rev-vdW-DF2. Only bare C atoms and chains become graphite, so any other fragments can jam the face, and delay that by over 100 K. RhCl3 (which is assumed to be as volatile as RhI3) leaves as fast as its vapour pressure in the model allows at 475 to 575 °C in rev-vdW-DF2; 550 to 650 °C in r²SCAN+rVV10; 525 to 600 °C in optB88-vdW. That rate is an upper bound, and the pressure can be several powers of ten off, so any etching, onset or end of growth there is unsure.", "rev-vdW-DF2": 523.0, "r²SCAN+rVV10": 573.0, "optB88-vdW": 548.0, "RPBE": 498.0}, {"member": "[RhCl(PF3)2]2", "note": "Any metal from the precursor by itself grows at this compound face's rates, though it would soon cover the face, so such growth may be false.", "rev-vdW-DF2": 673.0, "r²SCAN+rVV10": 748.0, "optB88-vdW": 673.0, "RPBE": 673.0}], "agreement": {"margin": 25.0, "all methods but RPBE": {"on_each_member's_sign": {"agree": 4, "disagree": 0}, "on_each_pair's_order": {"agree": 6, "disagree": 0}}, "all methods": {"on_each_member's_sign": {"agree": 4, "disagree": 0}, "on_each_pair's_order": {"agree": 6, "disagree": 0}}, "rev-vdW-DF2 against r²SCAN+rVV10": {"on_each_member's_sign": {"agree": 4, "disagree": 0}, "on_each_pair's_order": {"agree": 6, "disagree": 0}, "mean_difference": -50.0, "mean_absolute_difference_as_percent_of_the_mean_size": 9.0, "mean_absolute_difference_in_changes_between_members_as_percent_of_their_mean_size": 21.3}, "optB88-vdW against r²SCAN+rVV10": {"on_each_member's_sign": {"agree": 4, "disagree": 0}, "on_each_pair's_order": {"agree": 6, "disagree": 0}, "mean_difference": -43.8, "mean_absolute_difference_as_percent_of_the_mean_size": 7.9, "mean_absolute_difference_in_changes_between_members_as_percent_of_their_mean_size": 14.9}, "RPBE against r²SCAN+rVV10": {"on_each_member's_sign": {"agree": 4, "disagree": 0}, "on_each_pair's_order": {"agree": 6, "disagree": 0}, "mean_difference": -75.0, "mean_absolute_difference_as_percent_of_the_mean_size": 13.5, "mean_absolute_difference_in_changes_between_members_as_percent_of_their_mean_size": 25.5}}}, {"quantity": "the lowest temperature at which one dose of the precursor by itself leaves a C atom a nm² in broken ligands, in K", "methods_and_checks": ["Our own mean-field simulations of thermal ALD on one face of the film, every 25 °C from 50 to 650 °C, with rate constants from plane-wave DFT: rev-vdW-DF2's structures and vibrations, and each functional's single points. Doses are 10 Pa of the precursor for 2 s and 100 Pa of each co-reactant for 10 s. optB88-vdW is close kin to rev-vdW-DF2, and RPBE has no dispersion, which can give a molecule a false barrier to landing. The model has only the film's own surface and buries free carbon only where a quantity says so, so it can miss the decomposition that ends a real window. It assumes that by-products never return, so that an uphill cycle can run, that a dose of Si or B limits itself, and that just one layer of a compound film can react in a cycle, and mixes freely. It also assumes that H and a co-reactant's own species don't crowd the precursor's, though in DFT's layers they do. Many windows rest on that, so a note gives rev-vdW-DF2's value with shared crowding where it differs. Each cycle has its own list of steps, whose choice can change a carbon-bearing precursor's growth hundreds of times, and decide whether there is any. A full layer can jam, since a step's products need their whole size in it, which can give a false lack of growth. Growth can be very sensitive to those sizes: making one residue 7% smaller cut one cycle's a hundredfold, and giving fragments that differ only in H their own sizes, in place of one, moved some onsets by over 200 K, in several functionals alike. Growth counts as the film's where it's near its composition, the precursor doesn't go on depositing with its residues, and no one foreign solid stays favoured, with over one atom a nm² of its foreign elements on the face, through all the doses (in unlimited growth, the precursor's) of the last cycle, or of most of the last ones where they swing. One usually is after some dose, so a real film may be impure. Growth doesn't count as self-limited where a longer dose of the precursor, or of a co-reactant with Al or Zn, was found to raise the deposit steeply, to several layers. All four functionals put every checked deposition from a halide, a carbonyl or RuO4 too far uphill, by about half of its enthalpy's mean size, so a lack of growth, or etching, may be false even where they agree. This model missed our pass mark against published processes (70% of each outcome right, and temperatures within 50 K, better than guessing their median and 75% in order). So did an earlier version, whose cases guided its changes. It ran at its own doses, on flat faces, and is fitted to no case, but wasn't built blind to any. Growth counted, self-limited or not, at any temperature that the paper tried, unless one foreign solid stayed favoured. The figures are rev-vdW-DF2's. Its new cases are too few for a pass. Of 6 processes that grew the metal, it grew it in 3, but all of those are just old cases with one more dose. In 6 that grew an oxide or a nitride, it grew no metal, but nothing else either. For 7 precursors, its temperatures of decomposition were a mean 219 K from the published ones (42% of the absolute temperature; +162 K with its sign), or 120 K (23%; +40 K) if their carbon can become graphite, against 85 K for guessing their median. Many of the published ones are only upper bounds, and one is disputed. On the old cases, which are no test of the changes, it grew the metal in 19 of the 24 that did (RPBE in 4, and rev-vdW-DF2 in 2 if every adsorbate crowds every other), and wrongly in 3 of the 11 that didn't. It was off by 78 K (16%; +58 K) in 18 lowest reported temperatures of growth, against 47 K for guessing, and by 267 K (50%; +255 K) in 8 of decomposition, or 126 K (24%; +37 K) with graphite, against 86 K. Temperatures outside 50 to 650 °C count as those ends, and without graphite 9 of the 15 precursors didn't decompose below 650 °C. Most of the processes that grew the metal burn the ligands of Ru, Rh or Ir, and none confirms the model's growth from a chloride, or of a silicide or an aluminide. The model also missed our pass mark on published processes for Co, Cu, Ni, Pt, W and four nitrides, with no silicide or aluminide among them. They were listed beforehand, but the model was then changed after runs on closely related cycles, and a few weren't calculated. In rev-vdW-DF2 it grew the metal in 13 of 15 that did (7 if every adsorbate crowds every other, and 4 in RPBE), though two of those were only a Cu precursor's own decomposition. The count stayed at 13 until more of nitrogen's steps were added, which made it 14, but that came after these results had been seen, so the gain is no test. It grew the metal in just 2 of 12 more that had been set aside as poorer tests. It grew a conducting nitride in 2 of 10 that did, and only from 450 °C. Of 28 that gave an oxide, another nitride or nothing, it wrongly grew the conductor in 11 (4 with that crowding), and nothing in 14. With O₂ or O₃ as the only co-reactant, all 12 processes of Co, Cu, Ni and W really gave oxides, but it gave the metal in 7. It was off by a mean 122 K (23% of the absolute temperature; +89 K with its sign) in 11 lowest reported temperatures of growth, most of all on the nitrides, against 79 K for guessing their median. In 11 temperatures of decomposition, many only bounds and none on Cu or Ni, it was off by 264 K (51%; +264 K), or 135 K (26%; +84 K) with graphite, against 66 K. Those figures count as 650 °C the 2 that didn't grow below that, and the 7 that didn't decompose (1 with graphite)."], "members": [{"member": "Rh(C2H4)2Cp", "note": "None up to 923 K in RPBE. Perhaps lower in rev-vdW-DF2, r²SCAN+rVV10 and optB88-vdW. The precursor's carbon has no sink in the model's main runs, so any that stays shuts the face, and limits the growth by assumption. A lack of deposition by the precursor alone, or a window's upper end, is therefore no sign that it's stable. In the other limit, if its carbon can also become graphite with no barrier, which may be too easy, the precursor alone first goes on depositing at 425 °C in rev-vdW-DF2. Only bare C atoms and chains become graphite, so any other fragments can jam the face, and delay that by over 100 K.", "rev-vdW-DF2": 323.0, "r²SCAN+rVV10": 323.0, "optB88-vdW": 323.0}, {"member": "Rh(CH2CHCH2)(CO)2", "note": "With shared crowding, 423 K. The precursor's carbon has no sink in the model's main runs, so any that stays shuts the face, and limits the growth by assumption. A lack of deposition by the precursor alone, or a window's upper end, is therefore no sign that it's stable. In the other limit, if its carbon can also become graphite with no barrier, which may be too easy, the precursor alone first goes on depositing at 375 °C in rev-vdW-DF2. Only bare C atoms and chains become graphite, so any other fragments can jam the face, and delay that by over 100 K.", "rev-vdW-DF2": 398.0, "r²SCAN+rVV10": 348.0, "optB88-vdW": 423.0, "RPBE": 398.0}, {"member": "Rh(CH2CHCH2)3", "note": "None up to 923 K in RPBE. Perhaps lower in rev-vdW-DF2, r²SCAN+rVV10 and optB88-vdW. The precursor's carbon has no sink in the model's main runs, so any that stays shuts the face, and limits the growth by assumption. A lack of deposition by the precursor alone, or a window's upper end, is therefore no sign that it's stable. In the other limit, if its carbon can also become graphite with no barrier, which may be too easy, the precursor alone first goes on depositing at 325 °C in rev-vdW-DF2. Only bare C atoms and chains become graphite, so any other fragments can jam the face, and delay that by over 100 K.", "rev-vdW-DF2": 323.0, "r²SCAN+rVV10": 323.0, "optB88-vdW": 323.0}, {"member": "Rh(Me-amd)(CO)2", "note": "With shared crowding, 323 K. Any metal from the precursor by itself grows at this compound face's rates, though it would soon cover the face, so such growth may be false. As the precursor lands, a ligand already lets go of much of its hold on the metal, so its binding includes that, and its first barriers aren't those of the whole molecule. Whether a search finds such a form is partly chance, and can make similar precursors' binding differ by over 2 eV. The precursor's carbon has no sink in the model's main runs, so any that stays shuts the face, and limits the growth by assumption. A lack of deposition by the precursor alone, or a window's upper end, is therefore no sign that it's stable. In the other limit, if its carbon can also become graphite with no barrier, which may be too easy, the precursor alone first goes on depositing at 100 °C in rev-vdW-DF2. Only bare C atoms and chains become graphite, so any other fragments can jam the face, and delay that by over 100 K.", "rev-vdW-DF2": 448.0, "r²SCAN+rVV10": 548.0, "optB88-vdW": 398.0, "RPBE": 773.0}, {"member": "Rh(acac)(CO)2", "note": "Perhaps lower in rev-vdW-DF2, r²SCAN+rVV10, optB88-vdW and RPBE. The precursor's carbon has no sink in the model's main runs, so any that stays shuts the face, and limits the growth by assumption. A lack of deposition by the precursor alone, or a window's upper end, is therefore no sign that it's stable. In the other limit, if its carbon can also become graphite with no barrier, which may be too easy, the precursor alone still stops up to 650 °C in rev-vdW-DF2. Other residues, or fragments that don't reach bare C, can still shut the face, so that is no sign of stability either. Near or below the simulated amounts of O*, DFT's layers rebuild the face or react, so their saturation is unsure, and a real face may go on reacting.", "rev-vdW-DF2": 323.0, "r²SCAN+rVV10": 323.0, "optB88-vdW": 323.0, "RPBE": 323.0}, {"member": "Rh(acac)3", "note": "None up to 923 K in RPBE. Perhaps lower in optB88-vdW. The precursor's carbon has no sink in the model's main runs, so any that stays shuts the face, and limits the growth by assumption. A lack of deposition by the precursor alone, or a window's upper end, is therefore no sign that it's stable. In the other limit, if its carbon can also become graphite with no barrier, which may be too easy, the precursor alone still stops up to 650 °C in rev-vdW-DF2. Other residues, or fragments that don't reach bare C, can still shut the face, so that is no sign of stability either.", "rev-vdW-DF2": 348.0, "r²SCAN+rVV10": 373.0, "optB88-vdW": 323.0}, {"member": "RhCp(CO)2", "note": "With shared crowding, 498 K. The precursor's carbon has no sink in the model's main runs, so any that stays shuts the face, and limits the growth by assumption. A lack of deposition by the precursor alone, or a window's upper end, is therefore no sign that it's stable. In the other limit, if its carbon can also become graphite with no barrier, which may be too easy, the precursor alone first goes on depositing at 475 °C in rev-vdW-DF2. Only bare C atoms and chains become graphite, so any other fragments can jam the face, and delay that by over 100 K.", "rev-vdW-DF2": 423.0, "r²SCAN+rVV10": 398.0, "optB88-vdW": 473.0, "RPBE": 523.0}, {"member": "[RhCl(CO)2]2", "note": "None up to 923 K in rev-vdW-DF2, r²SCAN+rVV10, optB88-vdW and RPBE. Any metal from the precursor by itself grows at this compound face's rates, though it would soon cover the face, so such growth may be false. The precursor's carbon has no sink in the model's main runs, so any that stays shuts the face, and limits the growth by assumption. A lack of deposition by the precursor alone, or a window's upper end, is therefore no sign that it's stable. In the other limit, if its carbon can also become graphite with no barrier, which may be too easy, the precursor alone first goes on depositing at 250 °C in rev-vdW-DF2. Only bare C atoms and chains become graphite, so any other fragments can jam the face, and delay that by over 100 K. RhCl3 (which is assumed to be as volatile as RhI3) leaves as fast as its vapour pressure in the model allows at 475 to 575 °C in rev-vdW-DF2; 550 to 650 °C in r²SCAN+rVV10; 525 to 600 °C in optB88-vdW. That rate is an upper bound, and the pressure can be several powers of ten off, so any etching, onset or end of growth there is unsure."}], "agreement": {"margin": 25.0, "all methods but RPBE": {"on_each_member's_sign": {"agree": 7, "disagree": 0}, "on_each_pair's_order": {"agree": 7, "disagree": 1, "too_close_to_tell": 13}}, "all methods": {"on_each_member's_sign": {"agree": 7, "disagree": 0}, "on_each_pair's_order": {"agree": 7, "disagree": 1, "too_close_to_tell": 13}}, "r²SCAN+rVV10 against rev-vdW-DF2": {"on_each_member's_sign": {"agree": 7, "disagree": 0}, "on_each_pair's_order": {"agree": 8, "disagree": 0, "too_close_to_tell": 13}, "mean_difference": 7.14, "mean_absolute_difference_as_percent_of_the_mean_size": 7.7, "mean_absolute_difference_in_changes_between_members_as_percent_of_their_mean_size": 84.6}, "optB88-vdW against rev-vdW-DF2": {"on_each_member's_sign": {"agree": 7, "disagree": 0}, "on_each_pair's_order": {"agree": 12, "disagree": 0, "too_close_to_tell": 9}, "mean_difference": 0.0, "mean_absolute_difference_as_percent_of_the_mean_size": 5.8, "mean_absolute_difference_in_changes_between_members_as_percent_of_their_mean_size": 61.5}, "RPBE against rev-vdW-DF2": {"on_each_member's_sign": {"agree": 4, "disagree": 0}, "on_each_pair's_order": {"agree": 4, "disagree": 0, "too_close_to_tell": 2}, "mean_difference": 106.0, "mean_absolute_difference_as_percent_of_the_mean_size": 26.7, "mean_absolute_difference_in_changes_between_members_as_percent_of_their_mean_size": 268.7}}}, {"quantity": "the lowest temperature at which the precursor by itself goes on depositing if its carbon can also become graphite with no barrier, in K", "methods_and_checks": ["Our own mean-field simulations of thermal ALD on one face of the film, every 25 °C from 50 to 650 °C, with rate constants from plane-wave DFT: rev-vdW-DF2's structures and vibrations, and each functional's single points. Doses are 10 Pa of the precursor for 2 s and 100 Pa of each co-reactant for 10 s. optB88-vdW is close kin to rev-vdW-DF2, and RPBE has no dispersion, which can give a molecule a false barrier to landing. The model has only the film's own surface and buries free carbon only where a quantity says so, so it can miss the decomposition that ends a real window. It assumes that by-products never return, so that an uphill cycle can run, that a dose of Si or B limits itself, and that just one layer of a compound film can react in a cycle, and mixes freely. It also assumes that H and a co-reactant's own species don't crowd the precursor's, though in DFT's layers they do. Many windows rest on that, so a note gives rev-vdW-DF2's value with shared crowding where it differs. Each cycle has its own list of steps, whose choice can change a carbon-bearing precursor's growth hundreds of times, and decide whether there is any. A full layer can jam, since a step's products need their whole size in it, which can give a false lack of growth. Growth can be very sensitive to those sizes: making one residue 7% smaller cut one cycle's a hundredfold, and giving fragments that differ only in H their own sizes, in place of one, moved some onsets by over 200 K, in several functionals alike. Growth counts as the film's where it's near its composition, the precursor doesn't go on depositing with its residues, and no one foreign solid stays favoured, with over one atom a nm² of its foreign elements on the face, through all the doses (in unlimited growth, the precursor's) of the last cycle, or of most of the last ones where they swing. One usually is after some dose, so a real film may be impure. Growth doesn't count as self-limited where a longer dose of the precursor, or of a co-reactant with Al or Zn, was found to raise the deposit steeply, to several layers. All four functionals put every checked deposition from a halide, a carbonyl or RuO4 too far uphill, by about half of its enthalpy's mean size, so a lack of growth, or etching, may be false even where they agree. This model missed our pass mark against published processes (70% of each outcome right, and temperatures within 50 K, better than guessing their median and 75% in order). So did an earlier version, whose cases guided its changes. It ran at its own doses, on flat faces, and is fitted to no case, but wasn't built blind to any. Growth counted, self-limited or not, at any temperature that the paper tried, unless one foreign solid stayed favoured. The figures are rev-vdW-DF2's. Its new cases are too few for a pass. Of 6 processes that grew the metal, it grew it in 3, but all of those are just old cases with one more dose. In 6 that grew an oxide or a nitride, it grew no metal, but nothing else either. For 7 precursors, its temperatures of decomposition were a mean 219 K from the published ones (42% of the absolute temperature; +162 K with its sign), or 120 K (23%; +40 K) if their carbon can become graphite, against 85 K for guessing their median. Many of the published ones are only upper bounds, and one is disputed. On the old cases, which are no test of the changes, it grew the metal in 19 of the 24 that did (RPBE in 4, and rev-vdW-DF2 in 2 if every adsorbate crowds every other), and wrongly in 3 of the 11 that didn't. It was off by 78 K (16%; +58 K) in 18 lowest reported temperatures of growth, against 47 K for guessing, and by 267 K (50%; +255 K) in 8 of decomposition, or 126 K (24%; +37 K) with graphite, against 86 K. Temperatures outside 50 to 650 °C count as those ends, and without graphite 9 of the 15 precursors didn't decompose below 650 °C. Most of the processes that grew the metal burn the ligands of Ru, Rh or Ir, and none confirms the model's growth from a chloride, or of a silicide or an aluminide. The model also missed our pass mark on published processes for Co, Cu, Ni, Pt, W and four nitrides, with no silicide or aluminide among them. They were listed beforehand, but the model was then changed after runs on closely related cycles, and a few weren't calculated. In rev-vdW-DF2 it grew the metal in 13 of 15 that did (7 if every adsorbate crowds every other, and 4 in RPBE), though two of those were only a Cu precursor's own decomposition. The count stayed at 13 until more of nitrogen's steps were added, which made it 14, but that came after these results had been seen, so the gain is no test. It grew the metal in just 2 of 12 more that had been set aside as poorer tests. It grew a conducting nitride in 2 of 10 that did, and only from 450 °C. Of 28 that gave an oxide, another nitride or nothing, it wrongly grew the conductor in 11 (4 with that crowding), and nothing in 14. With O₂ or O₃ as the only co-reactant, all 12 processes of Co, Cu, Ni and W really gave oxides, but it gave the metal in 7. It was off by a mean 122 K (23% of the absolute temperature; +89 K with its sign) in 11 lowest reported temperatures of growth, most of all on the nitrides, against 79 K for guessing their median. In 11 temperatures of decomposition, many only bounds and none on Cu or Ni, it was off by 264 K (51%; +264 K), or 135 K (26%; +84 K) with graphite, against 66 K. Those figures count as 650 °C the 2 that didn't grow below that, and the 7 that didn't decompose (1 with graphite)."], "members": [{"member": "Rh(C2H4)2Cp", "note": "No temperature can be given in RPBE. The precursor's carbon has no sink in the model's main runs, so any that stays shuts the face, and limits the growth by assumption. A lack of deposition by the precursor alone, or a window's upper end, is therefore no sign that it's stable. In the other limit, if its carbon can also become graphite with no barrier, which may be too easy, the precursor alone first goes on depositing at 425 °C in rev-vdW-DF2. Only bare C atoms and chains become graphite, so any other fragments can jam the face, and delay that by over 100 K.", "rev-vdW-DF2": 698.0, "r²SCAN+rVV10": 723.0, "optB88-vdW": 723.0}, {"member": "Rh(CH2CHCH2)(CO)2", "note": "With shared crowding, 623 K. The precursor's carbon has no sink in the model's main runs, so any that stays shuts the face, and limits the growth by assumption. A lack of deposition by the precursor alone, or a window's upper end, is therefore no sign that it's stable. In the other limit, if its carbon can also become graphite with no barrier, which may be too easy, the precursor alone first goes on depositing at 375 °C in rev-vdW-DF2. Only bare C atoms and chains become graphite, so any other fragments can jam the face, and delay that by over 100 K.", "rev-vdW-DF2": 648.0, "r²SCAN+rVV10": 723.0, "optB88-vdW": 648.0, "RPBE": 623.0}, {"member": "Rh(CH2CHCH2)3", "note": "No temperature can be given in RPBE. With shared crowding, 573 K. The precursor's carbon has no sink in the model's main runs, so any that stays shuts the face, and limits the growth by assumption. A lack of deposition by the precursor alone, or a window's upper end, is therefore no sign that it's stable. In the other limit, if its carbon can also become graphite with no barrier, which may be too easy, the precursor alone first goes on depositing at 325 °C in rev-vdW-DF2. Only bare C atoms and chains become graphite, so any other fragments can jam the face, and delay that by over 100 K.", "rev-vdW-DF2": 598.0, "r²SCAN+rVV10": 648.0, "optB88-vdW": 573.0}, {"member": "Rh(Me-amd)(CO)2", "note": "Any metal from the precursor by itself grows at this compound face's rates, though it would soon cover the face, so such growth may be false. As the precursor lands, a ligand already lets go of much of its hold on the metal, so its binding includes that, and its first barriers aren't those of the whole molecule. Whether a search finds such a form is partly chance, and can make similar precursors' binding differ by over 2 eV. The precursor's carbon has no sink in the model's main runs, so any that stays shuts the face, and limits the growth by assumption. A lack of deposition by the precursor alone, or a window's upper end, is therefore no sign that it's stable. In the other limit, if its carbon can also become graphite with no barrier, which may be too easy, the precursor alone first goes on depositing at 100 °C in rev-vdW-DF2. Only bare C atoms and chains become graphite, so any other fragments can jam the face, and delay that by over 100 K.", "rev-vdW-DF2": 373.0, "r²SCAN+rVV10": 373.0, "optB88-vdW": 348.0, "RPBE": 348.0}, {"member": "Rh(acac)(CO)2", "note": "No temperature can be given in rev-vdW-DF2, r²SCAN+rVV10, optB88-vdW and RPBE. The precursor's carbon has no sink in the model's main runs, so any that stays shuts the face, and limits the growth by assumption. A lack of deposition by the precursor alone, or a window's upper end, is therefore no sign that it's stable. In the other limit, if its carbon can also become graphite with no barrier, which may be too easy, the precursor alone still stops up to 650 °C in rev-vdW-DF2. Other residues, or fragments that don't reach bare C, can still shut the face, so that is no sign of stability either. Near or below the simulated amounts of O*, DFT's layers rebuild the face or react, so their saturation is unsure, and a real face may go on reacting."}, {"member": "Rh(acac)3", "note": "No temperature can be given in rev-vdW-DF2, r²SCAN+rVV10, optB88-vdW and RPBE. The precursor's carbon has no sink in the model's main runs, so any that stays shuts the face, and limits the growth by assumption. A lack of deposition by the precursor alone, or a window's upper end, is therefore no sign that it's stable. In the other limit, if its carbon can also become graphite with no barrier, which may be too easy, the precursor alone still stops up to 650 °C in rev-vdW-DF2. Other residues, or fragments that don't reach bare C, can still shut the face, so that is no sign of stability either."}, {"member": "RhCp(CO)2", "note": "With shared crowding, 773 K. The precursor's carbon has no sink in the model's main runs, so any that stays shuts the face, and limits the growth by assumption. A lack of deposition by the precursor alone, or a window's upper end, is therefore no sign that it's stable. In the other limit, if its carbon can also become graphite with no barrier, which may be too easy, the precursor alone first goes on depositing at 475 °C in rev-vdW-DF2. Only bare C atoms and chains become graphite, so any other fragments can jam the face, and delay that by over 100 K.", "rev-vdW-DF2": 748.0, "r²SCAN+rVV10": 748.0, "optB88-vdW": 773.0, "RPBE": 723.0}, {"member": "[RhCl(CO)2]2", "note": "Any metal from the precursor by itself grows at this compound face's rates, though it would soon cover the face, so such growth may be false. The precursor's carbon has no sink in the model's main runs, so any that stays shuts the face, and limits the growth by assumption. A lack of deposition by the precursor alone, or a window's upper end, is therefore no sign that it's stable. In the other limit, if its carbon can also become graphite with no barrier, which may be too easy, the precursor alone first goes on depositing at 250 °C in rev-vdW-DF2. Only bare C atoms and chains become graphite, so any other fragments can jam the face, and delay that by over 100 K. RhCl3 (which is assumed to be as volatile as RhI3) leaves as fast as its vapour pressure in the model allows at 475 to 575 °C in rev-vdW-DF2; 550 to 650 °C in r²SCAN+rVV10; 525 to 600 °C in optB88-vdW. That rate is an upper bound, and the pressure can be several powers of ten off, so any etching, onset or end of growth there is unsure.", "rev-vdW-DF2": 523.0, "r²SCAN+rVV10": 573.0, "optB88-vdW": 548.0, "RPBE": 498.0}], "agreement": {"margin": 25.0, "all methods but RPBE": {"on_each_member's_sign": {"agree": 6, "disagree": 0}, "on_each_pair's_order": {"agree": 11, "disagree": 0, "too_close_to_tell": 4}}, "all methods": {"on_each_member's_sign": {"agree": 6, "disagree": 0}, "on_each_pair's_order": {"agree": 11, "disagree": 0, "too_close_to_tell": 4}}, "r²SCAN+rVV10 against rev-vdW-DF2": {"on_each_member's_sign": {"agree": 6, "disagree": 0}, "on_each_pair's_order": {"agree": 12, "disagree": 0, "too_close_to_tell": 3}, "mean_difference": 33.3, "mean_absolute_difference_as_percent_of_the_mean_size": 5.6, "mean_absolute_difference_in_changes_between_members_as_percent_of_their_mean_size": 22.4}, "optB88-vdW against rev-vdW-DF2": {"on_each_member's_sign": {"agree": 6, "disagree": 0}, "on_each_pair's_order": {"agree": 14, "disagree": 0, "too_close_to_tell": 1}, "mean_difference": 4.17, "mean_absolute_difference_as_percent_of_the_mean_size": 3.5, "mean_absolute_difference_in_changes_between_members_as_percent_of_their_mean_size": 17.3}, "RPBE against rev-vdW-DF2": {"on_each_member's_sign": {"agree": 4, "disagree": 0}, "on_each_pair's_order": {"agree": 6, "disagree": 0}, "mean_difference": -25.0, "mean_absolute_difference_as_percent_of_the_mean_size": 4.4, "mean_absolute_difference_in_changes_between_members_as_percent_of_their_mean_size": 0.0}}}, {"quantity": "the width of the film's window of self-limited growth up to 400 °C, in K (25 for each temperature in it)", "methods_and_checks": ["Our own mean-field simulations of thermal ALD on one face of the film, every 25 °C from 50 to 650 °C, with rate constants from plane-wave DFT: rev-vdW-DF2's structures and vibrations, and each functional's single points. Doses are 10 Pa of the precursor for 2 s and 100 Pa of each co-reactant for 10 s. optB88-vdW is close kin to rev-vdW-DF2, and RPBE has no dispersion, which can give a molecule a false barrier to landing. The model has only the film's own surface and buries free carbon only where a quantity says so, so it can miss the decomposition that ends a real window. It assumes that by-products never return, so that an uphill cycle can run, that a dose of Si or B limits itself, and that just one layer of a compound film can react in a cycle, and mixes freely. It also assumes that H and a co-reactant's own species don't crowd the precursor's, though in DFT's layers they do. Many windows rest on that, so a note gives rev-vdW-DF2's value with shared crowding where it differs. Each cycle has its own list of steps, whose choice can change a carbon-bearing precursor's growth hundreds of times, and decide whether there is any. A full layer can jam, since a step's products need their whole size in it, which can give a false lack of growth. Growth can be very sensitive to those sizes: making one residue 7% smaller cut one cycle's a hundredfold, and giving fragments that differ only in H their own sizes, in place of one, moved some onsets by over 200 K, in several functionals alike. Growth counts as the film's where it's near its composition, the precursor doesn't go on depositing with its residues, and no one foreign solid stays favoured, with over one atom a nm² of its foreign elements on the face, through all the doses (in unlimited growth, the precursor's) of the last cycle, or of most of the last ones where they swing. One usually is after some dose, so a real film may be impure. Growth doesn't count as self-limited where a longer dose of the precursor, or of a co-reactant with Al or Zn, was found to raise the deposit steeply, to several layers. All four functionals put every checked deposition from a halide, a carbonyl or RuO4 too far uphill, by about half of its enthalpy's mean size, so a lack of growth, or etching, may be false even where they agree. This model missed our pass mark against published processes (70% of each outcome right, and temperatures within 50 K, better than guessing their median and 75% in order). So did an earlier version, whose cases guided its changes. It ran at its own doses, on flat faces, and is fitted to no case, but wasn't built blind to any. Growth counted, self-limited or not, at any temperature that the paper tried, unless one foreign solid stayed favoured. The figures are rev-vdW-DF2's. Its new cases are too few for a pass. Of 6 processes that grew the metal, it grew it in 3, but all of those are just old cases with one more dose. In 6 that grew an oxide or a nitride, it grew no metal, but nothing else either. For 7 precursors, its temperatures of decomposition were a mean 219 K from the published ones (42% of the absolute temperature; +162 K with its sign), or 120 K (23%; +40 K) if their carbon can become graphite, against 85 K for guessing their median. Many of the published ones are only upper bounds, and one is disputed. On the old cases, which are no test of the changes, it grew the metal in 19 of the 24 that did (RPBE in 4, and rev-vdW-DF2 in 2 if every adsorbate crowds every other), and wrongly in 3 of the 11 that didn't. It was off by 78 K (16%; +58 K) in 18 lowest reported temperatures of growth, against 47 K for guessing, and by 267 K (50%; +255 K) in 8 of decomposition, or 126 K (24%; +37 K) with graphite, against 86 K. Temperatures outside 50 to 650 °C count as those ends, and without graphite 9 of the 15 precursors didn't decompose below 650 °C. Most of the processes that grew the metal burn the ligands of Ru, Rh or Ir, and none confirms the model's growth from a chloride, or of a silicide or an aluminide. The model also missed our pass mark on published processes for Co, Cu, Ni, Pt, W and four nitrides, with no silicide or aluminide among them. They were listed beforehand, but the model was then changed after runs on closely related cycles, and a few weren't calculated. In rev-vdW-DF2 it grew the metal in 13 of 15 that did (7 if every adsorbate crowds every other, and 4 in RPBE), though two of those were only a Cu precursor's own decomposition. The count stayed at 13 until more of nitrogen's steps were added, which made it 14, but that came after these results had been seen, so the gain is no test. It grew the metal in just 2 of 12 more that had been set aside as poorer tests. It grew a conducting nitride in 2 of 10 that did, and only from 450 °C. Of 28 that gave an oxide, another nitride or nothing, it wrongly grew the conductor in 11 (4 with that crowding), and nothing in 14. With O₂ or O₃ as the only co-reactant, all 12 processes of Co, Cu, Ni and W really gave oxides, but it gave the metal in 7. It was off by a mean 122 K (23% of the absolute temperature; +89 K with its sign) in 11 lowest reported temperatures of growth, most of all on the nitrides, against 79 K for guessing their median. In 11 temperatures of decomposition, many only bounds and none on Cu or Ni, it was off by 264 K (51%; +264 K), or 135 K (26%; +84 K) with graphite, against 66 K. Those figures count as 650 °C the 2 that didn't grow below that, and the 7 that didn't decompose (1 with graphite)."], "members": [{"member": "Rh(C2H4)2Cp", "note": "The precursor's carbon has no sink in the model's main runs, so any that stays shuts the face, and limits the growth by assumption. A lack of deposition by the precursor alone, or a window's upper end, is therefore no sign that it's stable. In the other limit, if its carbon can also become graphite with no barrier, which may be too easy, the precursor alone first goes on depositing at 425 °C in rev-vdW-DF2. Only bare C atoms and chains become graphite, so any other fragments can jam the face, and delay that by over 100 K.", "rev-vdW-DF2": 0.0, "r²SCAN+rVV10": 0.0, "optB88-vdW": 0.0, "RPBE": 0.0}, {"member": "Rh(CH2CHCH2)(CO)2", "note": "The precursor's carbon has no sink in the model's main runs, so any that stays shuts the face, and limits the growth by assumption. A lack of deposition by the precursor alone, or a window's upper end, is therefore no sign that it's stable. In the other limit, if its carbon can also become graphite with no barrier, which may be too easy, the precursor alone first goes on depositing at 375 °C in rev-vdW-DF2. Only bare C atoms and chains become graphite, so any other fragments can jam the face, and delay that by over 100 K.", "rev-vdW-DF2": 0.0, "r²SCAN+rVV10": 0.0, "optB88-vdW": 0.0, "RPBE": 0.0}, {"member": "Rh(CH2CHCH2)3", "note": "The precursor's carbon has no sink in the model's main runs, so any that stays shuts the face, and limits the growth by assumption. A lack of deposition by the precursor alone, or a window's upper end, is therefore no sign that it's stable. In the other limit, if its carbon can also become graphite with no barrier, which may be too easy, the precursor alone first goes on depositing at 325 °C in rev-vdW-DF2. Only bare C atoms and chains become graphite, so any other fragments can jam the face, and delay that by over 100 K.", "rev-vdW-DF2": 0.0, "r²SCAN+rVV10": 0.0, "optB88-vdW": 0.0, "RPBE": 0.0}, {"member": "Rh(Me-amd)(CO)2", "note": "Any metal from the precursor by itself grows at this compound face's rates, though it would soon cover the face, so such growth may be false. As the precursor lands, a ligand already lets go of much of its hold on the metal, so its binding includes that, and its first barriers aren't those of the whole molecule. Whether a search finds such a form is partly chance, and can make similar precursors' binding differ by over 2 eV. The precursor's carbon has no sink in the model's main runs, so any that stays shuts the face, and limits the growth by assumption. A lack of deposition by the precursor alone, or a window's upper end, is therefore no sign that it's stable. In the other limit, if its carbon can also become graphite with no barrier, which may be too easy, the precursor alone first goes on depositing at 100 °C in rev-vdW-DF2. Only bare C atoms and chains become graphite, so any other fragments can jam the face, and delay that by over 100 K.", "rev-vdW-DF2": 0.0, "r²SCAN+rVV10": 0.0, "optB88-vdW": 0.0, "RPBE": 0.0}, {"member": "Rh(acac)(CO)2", "note": "The precursor's carbon has no sink in the model's main runs, so any that stays shuts the face, and limits the growth by assumption. A lack of deposition by the precursor alone, or a window's upper end, is therefore no sign that it's stable. In the other limit, if its carbon can also become graphite with no barrier, which may be too easy, the precursor alone still stops up to 650 °C in rev-vdW-DF2. Other residues, or fragments that don't reach bare C, can still shut the face, so that is no sign of stability either. At 350 to 400 °C in r²SCAN+rVV10; 225 °C in optB88-vdW the cycles don't settle, but swing, and their mean is given. Such swings need the model's uniform layer, and may not be real. Near or below the simulated amounts of O*, DFT's layers rebuild the face or react, so their saturation is unsure, and a real face may go on reacting.", "rev-vdW-DF2": 0.0, "r²SCAN+rVV10": 0.0, "optB88-vdW": 0.0, "RPBE": 0.0}, {"member": "Rh(acac)3", "note": "The precursor's carbon has no sink in the model's main runs, so any that stays shuts the face, and limits the growth by assumption. A lack of deposition by the precursor alone, or a window's upper end, is therefore no sign that it's stable. In the other limit, if its carbon can also become graphite with no barrier, which may be too easy, the precursor alone still stops up to 650 °C in rev-vdW-DF2. Other residues, or fragments that don't reach bare C, can still shut the face, so that is no sign of stability either.", "rev-vdW-DF2": 0.0, "r²SCAN+rVV10": 0.0, "optB88-vdW": 0.0, "RPBE": 0.0}, {"member": "RhCl3", "note": "Any metal from the precursor by itself grows at this compound face's rates, though it would soon cover the face, so such growth may be false. In rev-vdW-DF2, if it is as volatile as RhI3, RhCl3's dose is over 10,000 times its vapour pressure at 50 to 575 °C, so it would probably just condense there. The model doesn't let it, so any growth there may be false. At 75 °C in rev-vdW-DF2; 150 °C in r²SCAN+rVV10 the cycles don't settle, but swing, and their mean is given. Such swings need the model's uniform layer, and may not be real. Near or below the simulated amounts of Cl*, DFT's layers rebuild the face or react, so their saturation is unsure, and a real face may go on reacting.", "rev-vdW-DF2": 0.0, "r²SCAN+rVV10": 0.0, "optB88-vdW": 0.0, "RPBE": 0.0}, {"member": "RhCp(CO)2", "note": "The precursor's carbon has no sink in the model's main runs, so any that stays shuts the face, and limits the growth by assumption. A lack of deposition by the precursor alone, or a window's upper end, is therefore no sign that it's stable. In the other limit, if its carbon can also become graphite with no barrier, which may be too easy, the precursor alone first goes on depositing at 475 °C in rev-vdW-DF2. Only bare C atoms and chains become graphite, so any other fragments can jam the face, and delay that by over 100 K.", "rev-vdW-DF2": 0.0, "r²SCAN+rVV10": 0.0, "optB88-vdW": 0.0, "RPBE": 0.0}, {"member": "RhF6", "note": "AlF or AlF3 or RhF4 or RhF5 leaves as fast as its vapour pressure in the model allows at 75 to 100 and 375 to 500 °C in rev-vdW-DF2; 150 to 200 and 500 to 650 °C in r²SCAN+rVV10; 125 to 175 and 400 to 500 °C in optB88-vdW. That rate is an upper bound, and the pressure can be several powers of ten off, so any etching, onset or end of growth there is unsure. At 375 to 400 °C in rev-vdW-DF2; 175 °C in r²SCAN+rVV10 the cycles don't settle, but swing, and their mean is given. Such swings need the model's uniform layer, and may not be real. In rev-vdW-DF2 at 375 to 400 °C a dose converts or removes nearly all of the main solid in the one layer within reach, so with a deeper reach it might go on. Near or below the simulated amounts of F*, DFT's layers rebuild the face or react, so their saturation is unsure, and a real face may go on reacting.", "rev-vdW-DF2": 0.0, "r²SCAN+rVV10": 0.0, "optB88-vdW": 0.0, "RPBE": 0.0}, {"member": "RhH(PF3)4", "note": "Any metal from the precursor by itself grows at this compound face's rates, though it would soon cover the face, so such growth may be false. AlF3 leaves as fast as its vapour pressure in the model allows at 375 °C in rev-vdW-DF2; 425 °C in optB88-vdW. That rate is an upper bound, and the pressure can be several powers of ten off, so any etching, onset or end of growth there is unsure.", "rev-vdW-DF2": 0.0, "r²SCAN+rVV10": 0.0, "optB88-vdW": 0.0, "RPBE": 0.0}, {"member": "[RhCl(CO)2]2", "note": "Any metal from the precursor by itself grows at this compound face's rates, though it would soon cover the face, so such growth may be false. The precursor's carbon has no sink in the model's main runs, so any that stays shuts the face, and limits the growth by assumption. A lack of deposition by the precursor alone, or a window's upper end, is therefore no sign that it's stable. In the other limit, if its carbon can also become graphite with no barrier, which may be too easy, the precursor alone first goes on depositing at 250 °C in rev-vdW-DF2. Only bare C atoms and chains become graphite, so any other fragments can jam the face, and delay that by over 100 K. RhCl3 (which is assumed to be as volatile as RhI3) leaves as fast as its vapour pressure in the model allows at 475 to 575 °C in rev-vdW-DF2; 550 to 650 °C in r²SCAN+rVV10; 525 to 600 °C in optB88-vdW. That rate is an upper bound, and the pressure can be several powers of ten off, so any etching, onset or end of growth there is unsure. Growth counts as self-limited at 350 °C in r²SCAN+rVV10, but may not be saturated, since at up to 100 K less the deposit rises steeply with a longer dose. At 300 °C in rev-vdW-DF2 the cycles don't settle, but swing, and their mean is given. Such swings need the model's uniform layer, and may not be real. In rev-vdW-DF2 at 350 to 375 °C a dose converts or removes nearly all of the main solid in the one layer within reach, so with a deeper reach it might go on.", "rev-vdW-DF2": 0.0, "r²SCAN+rVV10": 0.0, "optB88-vdW": 0.0, "RPBE": 0.0}, {"member": "[RhCl(PF3)2]2", "note": "Any metal from the precursor by itself grows at this compound face's rates, though it would soon cover the face, so such growth may be false. AlF3 leaves as fast as its vapour pressure in the model allows at 500 °C in r²SCAN+rVV10. That rate is an upper bound, and the pressure can be several powers of ten off, so any etching, onset or end of growth there is unsure. In rev-vdW-DF2 at 350 to 400 °C a dose converts or removes nearly all of the main solid in the one layer within reach, so with a deeper reach it might go on.", "rev-vdW-DF2": 0.0, "r²SCAN+rVV10": 0.0, "optB88-vdW": 0.0, "RPBE": 0.0}], "agreement": {"margin": 25.0, "all methods but RPBE": {"on_each_member's_sign": {"agree": 0, "disagree": 0, "too_close_to_tell": 12}, "on_each_pair's_order": {"agree": 0, "disagree": 0, "too_close_to_tell": 66}}, "all methods": {"on_each_member's_sign": {"agree": 0, "disagree": 0, "too_close_to_tell": 12}, "on_each_pair's_order": {"agree": 0, "disagree": 0, "too_close_to_tell": 66}}, "r²SCAN+rVV10 against rev-vdW-DF2": {"on_each_member's_sign": {"agree": 0, "disagree": 0, "too_close_to_tell": 12}, "on_each_pair's_order": {"agree": 0, "disagree": 0, "too_close_to_tell": 66}, "mean_difference": 0.0, "mean_absolute_difference_as_percent_of_the_mean_size": null, "mean_absolute_difference_in_changes_between_members_as_percent_of_their_mean_size": null}, "optB88-vdW against rev-vdW-DF2": {"on_each_member's_sign": {"agree": 0, "disagree": 0, "too_close_to_tell": 12}, "on_each_pair's_order": {"agree": 0, "disagree": 0, "too_close_to_tell": 66}, "mean_difference": 0.0, "mean_absolute_difference_as_percent_of_the_mean_size": null, "mean_absolute_difference_in_changes_between_members_as_percent_of_their_mean_size": null}, "RPBE against rev-vdW-DF2": {"on_each_member's_sign": {"agree": 0, "disagree": 0, "too_close_to_tell": 12}, "on_each_pair's_order": {"agree": 0, "disagree": 0, "too_close_to_tell": 66}, "mean_difference": 0.0, "mean_absolute_difference_as_percent_of_the_mean_size": null, "mean_absolute_difference_in_changes_between_members_as_percent_of_their_mean_size": null}}}]}